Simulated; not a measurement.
{"material": "amorphous As₅₀Ga₇S₄₃", "family": "chalcogenide glasses", "design": {"Ge": 0, "As": 50, "Sb": 0, "Si": 0, "Ga": 7, "chalcogens": {"S": 100}}, "nominal_atomic_percent": {"As": 50, "Ga": 7, "S": 43.0}, "method": "One small cell of this glass, which a learned potential quenched from the melt. r²SCAN-D3 in the DFT code relaxed the atoms without spin, in a cell whose volume the potential had set, and HSE06 was run on the result. A gap lies between a cell's highest filled and lowest empty levels at Γ. The gap without tail states leaves about four orbitals per hundred atoms out of each band. The formation energy is from the elements' crystals, with no correction. The quench is many orders of magnitude faster than any real melt's, and the glass has no hydrogen or pores, so a deposited film may be denser or lighter. This composition may crystallise or unmix when it is really melted. In tests r²SCAN-D3 lowered the potential's resting cells by 20 to 75 meV/atom, so the potential's structures are approximate.", "check_against_measurements": "None of these values has been checked against measurements.", "atoms_in_the_cell": {"As": 39, "Ga": 5, "S": 34}, "shows_crystalline_order": false, "formation_energy_ev_per_atom": -0.106, "r2scan_gap_ev": 0.514, "r2scan_gap_without_tail_states_ev": 1.807, "hse06_gap_ev": 0.846, "hse06_gap_without_tail_states_ev": 2.283, "relaxation": {"converged": true, "steps": 22, "energy_change_ev": -2.028, "largest_force_left_ev_per_angstrom": 0.042}, "structure_from_the_learned_potential": {"cubic_cell_side_angstrom": 12.691, "positions_angstrom": {"As": [[6.27, 1.091, 6.264], [9.843, 5.3, 4.029], [11.914, 0.786, 3.287], [11.804, 11.229, 2.106], [3.827, 11.642, 4.339], [11.71, 2.515, 6.643], [8.002, 8.189, 3.636], [1.347, 12.314, 9.735], [3.963, 11.054, 8.024], [3.851, 12.605, 9.932], [8.813, 10.633, 6.237], [5.452, 4.635, 0.817], [1.452, 9.237, 0.136], [9.099, 1.884, 12.114], [5.364, 5.735, 11.246], [3.809, 0.877, 5.936], [6.424, 3.33, 5.126], [11.659, 0.149, 5.686], [3.871, 9.247, 9.786], [4.398, 7.564, 12.586], [3.342, 2.092, 8.874], [11.716, 9.074, 12.321], [5.528, 8.886, 3.666], [3.454, 2.906, 4.474], [10.271, 10.564, 9.522], [2.367, 6.919, 5.201], [7.84, 5.763, 1.009], [9.517, 3.385, 5.644], [0.371, 8.354, 5.661], [7.866, 5.969, 11.247], [1.382, 7.014, 9.797], [5.19, 12.23, 2.286], [1.991, 6.849, 12.318], [1.649, 3.37, 11.925], [4.623, 7.241, 8.363], [12.106, 8.157, 3.343], [9.781, 4.33, 1.646], [1.15, 9.785, 2.543], [11.562, 6.374, 10.01]], "Ga": [[2.134, 1.214, 1.309], [7.926, 0.644, 9.241], [1.122, 5.392, 6.755], [9.681, 3.529, 9.165], [7.167, 9.345, 9.311]], "S": [[0.625, 1.376, 12.288], [2.065, 5.118, 8.811], [0.623, 3.543, 5.475], [10.621, 9.874, 7.379], [11.454, 6.809, 12.243], [7.932, 3.699, 10.818], [10.688, 9.942, 3.588], [1.709, 11.143, 7.786], [5.548, 10.036, 1.727], [9.397, 0.077, 5.696], [6.713, 7.731, 7.782], [3.565, 8.225, 6.573], [5.783, 10.684, 5.045], [12.257, 9.612, 10.166], [10.054, 1.303, 8.965], [1.457, 0.69, 3.433], [11.961, 6.749, 6.78], [4.537, 6.401, 1.879], [7.352, 11.302, 8.033], [2.593, 3.456, 1.28], [3.694, 12.399, 0.639], [5.682, 9.836, 10.945], [9.07, 8.896, 10.404], [8.318, 7.948, 1.405], [7.576, 0.388, 11.524], [9.143, 4.789, 7.343], [3.696, 2.843, 10.992], [8.465, 2.482, 1.554], [4.532, 4.304, 5.911], [1.094, 1.695, 8.825], [5.366, 2.623, 3.232], [11.578, 4.187, 10.3], [6.382, 2.055, 8.277], [7.676, 5.99, 4.21]]}}, "structure_relaxed_by_dft": {"cubic_cell_side_angstrom": 12.691, "positions_angstrom": {"As": [[6.41, 1.321, 6.52], [9.844, 5.248, 4.203], [12.083, 0.884, 3.07], [11.936, 11.333, 1.927], [4.322, 11.655, 4.145], [11.589, 2.617, 6.55], [8.318, 8.169, 3.571], [0.944, 12.406, 9.537], [3.466, 11.16, 7.64], [3.462, 12.258, 9.847], [8.928, 10.801, 6.388], [4.907, 4.201, 0.916], [1.484, 9.396, 0.079], [9.136, 1.86, 12.286], [5.208, 5.591, 11.477], [4.119, 0.683, 5.902], [6.233, 3.736, 5.929], [11.618, 0.316, 5.469], [3.488, 8.844, 8.961], [4.585, 7.49, 0.234], [3.462, 1.82, 8.822], [11.734, 9.101, 12.48], [6.034, 9.198, 3.243], [3.557, 2.835, 4.557], [10.042, 10.522, 9.741], [2.05, 6.816, 4.874], [7.857, 5.482, 1.415], [9.284, 3.472, 5.842], [0.343, 8.509, 5.529], [7.732, 5.696, 11.62], [1.515, 7.202, 9.957], [5.675, 12.641, 2.218], [2.146, 7.002, 12.453], [1.588, 2.985, 11.344], [4.551, 7.066, 7.519], [12.07, 8.282, 3.22], [9.923, 4.154, 1.88], [1.205, 9.874, 2.54], [11.381, 6.408, 10.288]], "Ga": [[2.432, 1.207, 1.246], [7.854, 0.492, 9.535], [0.912, 5.665, 6.772], [9.608, 3.497, 9.314], [6.968, 9.15, 9.123]], "S": [[0.831, 1.073, 12.32], [1.982, 5.33, 8.849], [0.488, 3.761, 5.492], [10.789, 10.451, 7.577], [11.564, 6.792, 12.447], [7.86, 3.499, 10.98], [10.622, 10.067, 3.265], [1.273, 11.496, 7.422], [6.859, 10.766, 1.78], [9.369, 0.086, 5.299], [6.685, 7.704, 7.44], [3.865, 7.961, 5.554], [6.048, 10.538, 5.064], [12.048, 9.594, 10.298], [9.871, 1.298, 8.955], [1.615, 0.705, 3.327], [11.839, 7.101, 6.847], [4.575, 6.115, 2.074], [7.372, 11.311, 8.156], [2.68, 3.542, 1.01], [4.007, 12.388, 0.708], [5.097, 9.258, 10.439], [8.885, 8.654, 10.192], [8.503, 7.642, 1.34], [7.672, 0.236, 11.808], [9.16, 4.89, 7.615], [3.792, 2.656, 10.891], [8.517, 2.314, 1.716], [3.95, 4.129, 6.328], [1.044, 1.97, 9.039], [5.735, 3.093, 3.81], [11.343, 4.226, 10.632], [6.128, 1.796, 8.723], [7.74, 6.114, 4.336]]}}, "run_times": ["a learned potential's quench at 0.5 K/ps in LAMMPS, 4 melts to a run, 4 runs (400 atoms): 8,816 to 9,483 s each on 4 vCPUs (AMD EPYC).", "a learned potential's quench of 6 small cells in LAMMPS (80 atoms): 306 s on 4 vCPUs (AMD EPYC).", "r²SCAN-D3 relaxation, 6 runs (78 to 80 atoms): 108 to 308 s each on 16 vCPUs (AMD EPYC, Intel Xeon).", "r²SCAN-D3 single point, 6 runs (78 to 80 atoms): 7 to 16 s each on 16 vCPUs (AMD EPYC, Intel Xeon).", "HSE06 single point, 6 runs (78 to 80 atoms): 20 to 50 s each on 16 vCPUs (AMD EPYC, Intel Xeon)."]}